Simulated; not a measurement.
{"formula": "KGdTe2O8", "space_group": "Cmcm", "property": "orbital make-up of the electronic states", "method": {"name": "r²SCAN, with Löwdin's projections of the states", "program": "our DFT code", "known_error": "In our tests on 61 crystals, our DFT code and VASP agreed within 0.05 eV on a centre and 1 point on a share nine times in ten, but another choice of orbitals often changes a share by 10 to 60% of itself, and typically moves a centre by 0.1 eV, or by 0.3 for an early metal's d and 0.7 for a metal's p."}, "notes": ["Our DFT code projects the states on free atoms' orbitals, made orthogonal by Löwdin's method, and our own script averages over energy, so counts and shares are approximate.", "A shell's centre is the mean energy of the middle 80% of its filled states, over all its element's atoms, and its marks are the means around their 10% and 90% points. Its count includes its share of the bonds, so a formally empty shell has one too.", "What a shell has below the lowest energy that is counted, as in the 2s bands of N, O and F, is left out, so its count can be short.", "r²SCAN puts Gd's filled 4f states about 3 eV too high, and its empty ones too low.", "Energies are from the valence-band top, and states are counted down to −12 eV, or −17 for K 3p and Te 5s. A shell may have gaps between its marks, so its centre is a mean and needn't be a level. Weight in a distant band can pull a mark far out, and the centre too.", "The shares of the highest filled and the lowest empty state are means over any states that are degenerate with them. Those within 0.3 eV can differ, since a flatter band nearby can outweigh that state.", "The rest of the states lies in shells that aren't named, such as most elements' outer s, or in no orbital, as between the atoms. Most metals' empty p shells aren't projected on, so their neighbours' counts and shares take in part of that weight.", "The d shell of Gd is wide enough to take in part of the neighbours' states, so its weight in the filled states can be too high.", "These states are calculated without spin–orbit coupling, which would split Gd 4f and Te 5p.", "The remaining notes are on the crystal's structure and ground state.", "The gap in r²SCAN is typically 20 to 30% too narrow, by our tests.", "r²SCAN can choose the wrong magnetic order, or give one to a crystal that really has none."], "caution": "The crystal's structure or ground state is in some doubt; see the notes after the results.", "structure": {"cell": {"a": 8.385, "b": 10.349, "c": 7.434}, "sites": [["K", "4c", 0, 0.1731, 0.25], ["Gd", "4c", 0, 0.7727, 0.25], ["Te", "8e", 0.3124, 0, 0], ["O", "8f", 0, 0.383, 0.0374], ["O", "8g", 0.1735, 0.5705, 0.25], ["O", "16h", 0.172, 0.1285, 0.5597]], "relaxed_in": "r²SCAN", "starting_structure": "a guess, made by putting other elements into another crystal's structure, and relaxing or resizing it with learned potentials"}, "values": {"filled_shells": {"K 3p": {"electrons_per_atom": 6.0, "centre_eV": -10.93, "lower_mark_eV": -11.0, "upper_mark_eV": -10.8}, "Gd 5d": {"electrons_per_atom": 1.1, "centre_eV": -3.06, "lower_mark_eV": -6.2, "upper_mark_eV": -1.2}, "Gd 4f": {"electrons_per_atom": 7.1, "centre_eV": -2.5, "lower_mark_eV": -2.8, "upper_mark_eV": -1.9}, "Te 5s": {"electrons_per_atom": 0.7, "centre_eV": -9.71, "lower_mark_eV": -11.2, "upper_mark_eV": -7.1}, "Te 5p": {"electrons_per_atom": 1.3, "centre_eV": -5.53, "lower_mark_eV": -8.0, "upper_mark_eV": -3.4}, "O 2p": {"electrons_per_atom": 5.0, "centre_eV": -2.49, "lower_mark_eV": -6.2, "upper_mark_eV": -0.6}}, "shares_within_0.3_eV_of_the_valence_band_top_percent": {"O 2p": 96, "Gd 4f": 1, "Te 5p": 1, "Gd 5d": 1, "the rest": 2}, "shares_within_0.3_eV_of_the_conduction_band_bottom_percent": {"O 2p": 41, "Te 5s": 29, "Gd 5d": 2, "Te 5p": 1, "the rest": 26}, "shares_of_the_highest_filled_state_percent": {"O 2p": 97, "Gd 4f": 1, "the rest": 1}, "shares_of_the_lowest_empty_state_percent": {"O 2p": 38, "Te 5s": 28, "Gd 5d": 2, "Te 5p": 1, "the rest": 31}, "other_spins_edge_below_the_valence_band_top_eV": 0.04, "other_spins_edge_above_the_conduction_band_bottom_eV": 0.08, "top_and_bottom_have_opposite_spins": false}, "ground_state": {"method": "r²SCAN", "program": "our DFT code", "energy_above_hull_meV_per_atom": 0, "magnetic_order": "ferromagnetic", "kind_of_order_is_decided_in_this_method": false}, "notes_on_the_results": {"notes": ["The highest energy at which K 3p holds most of the states is −10.71 eV, with no empty range between that and the next filled states.", "The remaining notes are on the crystal's structure and ground state.", "The magnetic order is undecided, since the lowest states are too close to rank with confidence.", "The gap depends on the order: in r²SCAN and on the same k-points, another state, with opposed spins and no net moment, has a gap that is 0.06 eV wider."]}, "run_times": {"this_property": ["Our DFT code, r²SCAN single point with density of states (24 atoms, 4×4×4 k-mesh, 648-point k-mesh for the density of states, spin-polarised): 2.8 min on 16 vCPUs (Intel Xeon)."]}}